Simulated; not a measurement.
{"series": "Pt clusters on bare NiSi(010), in the setting Pnma, whose b is the shortest axis", "what_changes": "the number of atoms", "about": "These values are gathered from the members' own records, and the series may have further members that aren't given here. A pair of members is compared in the methods that have both. The methods disagree on it if two put it in opposite orders, each by more than any stated margin, and it's otherwise too close to tell if one is within that margin. Signs are counted likewise. A percentage is null where the mean size is within the margin. Agreement between methods doesn't show that they're right.", "quantities": [{"quantity": "energy per atom over the bulk metal, in eV", "methods_and_checks": ["Slab DFT in our DFT code, on the lowest flat and heaped clusters that a search with learned potentials and DFT found. Each semilocal method relaxed those, and any hybrid's or VASP's values are single points. A positive binding is a gain. One that breaks or much stretches a bond of the slab counts as reacted, and is used only where no other was found, or where most clusters react. A cluster is heaped if an atom sits on top of others, or stands over 1.2 Å above one and clearly further from the slab, so an upright one counts. Any other is called flat, and can be tilted, puckered or even three-dimensional. Either may be a saddle. This method missed our own marks against measurements. In r²SCAN+rVV10, dimers' binding on metals had a median error of 47% (0.09 eV; always guessing the measured median gives 34%), too strong in 6 of 14, with the right sign in 10 of 11 changes over 0.1 eV. Lone atoms' binding, nearly all on metals, had a median error of 26% (0.53 eV; always guessing the measured median gives 15%), too strong in 21 of 26, with the right sign in 48 of 62 changes over 0.1 eV. Whether the flat cluster of six is the lower gave the observed wetting in 50 of 59 pairs, and wrongly said 'wets' in 9 and 'does not wet' in 0, while guessing that metals alone are wetted gets 50. No nitride, silica or passivated face was among these. The search can miss a form's lowest cluster, and the slab, its mesh or a sheet's cell can be too small. A search of twice the effort from another seed, on 25 random pairs whose surface mostly stays intact, ended over 0.1 eV lower for 8 of 129 structures and as much higher for 1 (by at most 1.2 eV, or 11% of that one's binding against free atoms). It found 6 forms that the first hadn't, and missed 3. With a denser mesh (and a metal one layer thicker) or a wider sheet, the binding per atom of 12 clusters of four against free atoms moved by at most 0.09 eV (2%). Heaped less flat moved by at most 0.11 eV (10% of its mean size), but for one case whose new search missed the lowest heap, by 2.0 eV."], "members": [{"member": "2 atoms", "note": "The surface reacts, and a lower structure may well have been missed.", "r²SCAN+rVV10": -1.06, "RPBE": -1.07}, {"member": "3 atoms", "note": "The surface reacts, and a lower structure may well have been missed.", "r²SCAN+rVV10": -1.17, "RPBE": -1.14}], "agreement": {"margin": 0.04, "RPBE against r²SCAN+rVV10": {"on_each_member's_sign": {"agree": 2, "disagree": 0}, "on_each_pair's_order": {"agree": 1, "disagree": 0}, "mean_difference": 0.01, "mean_absolute_difference_as_percent_of_the_mean_size": 1.8, "mean_absolute_difference_in_changes_between_members_as_percent_of_their_mean_size": 36.4}}}]}